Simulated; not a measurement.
{"property": "local vibrational modes of a defect", "host": "In₀.₅Ga₀.₅As, with In and Ga in alternate (001) planes (the real alloy is mostly random)", "formula": "InGaAs2", "defect": "Zn on a site of Ga paired with an interstitial H", "symbol": "Zn_Ga–H_i", "charge": "0", "space_group_of_the_host": "P-4m2", "series": ["Local modes of an interstitial H paired with another defect, in In₀.₅Ga₀.₅As, with In and Ga in alternate (001) planes (the real alloy is mostly random)", "Local modes of Zn_Ga–H_i in In₀.₅Ga₀.₅As, with In and Ga in alternate (001) planes (the real alloy is mostly random), by charge", "Local modes of Zn_Ga–H_i(0) across hosts"], "method": "Every value is calculated by DFT, and not measured, in the plane-wave PAW program VASP 6.6.1, and is in the meta-GGA r²SCAN unless it's under another method's name. The cell has 64 sites, on the lattice of r²SCAN in our DFT code, with a shifted 2×2×2 k-mesh, a cutoff of 500 eV and the PAW files As_GW, Ga_d_GW, H_GW, In_d and Zn_GW. Each run began with a rough one in PBEsol. The form and spin that it starts from were the lowest at this charge in HSE06, in a search of many sites, shapes and spins in our DFT code, on an earlier build, in which this charge is stable for some Fermi levels. That leaves out states whose carrier spreads into the host's bands. Such a search misses a lower form in about 4% of cases. r²SCAN relaxed that start, and moved the light atom (H#1) by ±0.02 Å along three axes. The other force constants began as the perfect supercell's in r²SCAN, with guessed springs for new bonds. Those that a local mode needs were then calculated, by further moves along it, until at least 95% of it lay along calculated moves. That analysis is by our own code. To compare methods, r²SCAN, the screened hybrid HSE06 and the GGAs PBEsol and RPBE were each set to relax the defect in a cell of 64 sites with one k-point, and to move it there along the highest of those modes, up to three (only the highest of a degenerate set), allowing for a small change in their shape. All keep that one lattice. Each method's own would change its values. A stretch's anharmonic levels solve Schrödinger's equation on r²SCAN's curve along that mode alone. That leaves out its coupling to bends, rotation and the neighbours' own motion, which matters most for H between two atoms or in a strong hydrogen bond. There is no dispersion term, spin–orbit coupling, temperature or zero-point expansion of the lattice.", "lab_check": "For modes of H, r²SCAN passed a check against 43 measured lines, mostly stretches, in Si, Ge, III–V and II–VI compounds and oxides. Taking the anharmonic fundamental where one is given, it was 3.3% off on average and 12% at worst, and its changes between defects in one host were 15% off, with the right sign in all 61 that were over 3%. Ten of those stretches have only a harmonic value, which was 5% too high on average. With the same anharmonic shifts, HSE06 was about 4% off (mostly too high), PBEsol 6% (mostly too low) and RPBE 3%. Over both H and heavier atoms, 45 isotope shifts were 4.6% off. Most of the measured lines were read in abstracts, reviews and tables, and no mode in a gap of the host's bands was among them.", "known_error": "No larger cell was tried in this host. In silicon, a cell of this size with this k-mesh mostly gave wavenumbers up to 3% lower than one of 216 sites, and another structure for H beside Pt or Ag. Harder PAW files at 950 eV changed 115 defects' modes by 0.5% on average and 7% at most. Moving every atom changed three defects' by at most 0.2%. A mode near a band's edge can count as local in one cell and not in another, and one can be missed if it's weakly localised, above all in a gap, or if it lies mostly on a displaced neighbour. Under 1,000 cm⁻¹ HSE06's values, which come from its forces, are now and then rough. ", "definitions": "A local mode here lies outside the perfect crystal's phonon bands (over 1% above their top, or in a gap and 2.5% clear of them), and has at least 30% of its kinetic energy on the light atoms and their neighbours. The defect's other atoms may have modes of their own, which are given apart, and only where they were calculated and lie over 2% above the bands. The point group is that of the atoms within about 3 Å of the defect, to 0.05 Å. Modes that it makes degenerate are given as one, at their mean, since the cell's shape and its k-points can split them, and can lower the point group too. Wavenumbers are harmonic unless they're called anharmonic, and are for each element's commonest isotope. Whether a mode shows in infrared absorption or Raman scattering isn't calculated. A light atom's force constants and own wavenumbers are with every other atom held, along its three principal axes, and aren't lines of a spectrum. Its quartiles are those of the wavenumbers among which its kinetic energy along that axis is shared once all atoms move. Inside the host's bands these are rough, since they rest mostly on the perfect crystal's force constants, and are no sharp lines. A small v is a vacancy.", "notes": ["The perfect host's force constants were partly calculated with the PAW file In_d_GW in place of In_d."], "structure_in_r²SCAN": {"shape": "One Zn lies 0.55 Å from a 4-fold site of Ga, with 1 H at 1.96 Å and 3 As at 2.39 to 2.41 Å. One H lies between the sites, with 1 As at 1.52 Å. Those two atoms are 1.96 Å apart.", "point_group": "Cs", "atoms_Å": {"H#1": "0.000 0.000 0.000", "As#2": "-1.172 -0.004 -0.976", "Zn#3": "1.745 -0.005 0.891"}, "largest_force_left_eV/Å": 0.008}, "electrons_in_r²SCAN": {"net_spin_μB": 0, "least_gap_within_one_spin_at_the_k_point_eV": 1.39, "energies_of_other_net_spins_above_it_unrelaxed_with_64_sites_and_one_k_point_eV": {"2 μB": 1.4}}, "top_of_the_host's_phonon_bands_in_r²SCAN": "267 cm⁻¹, from the force constants of a perfect cell of 216 sites. Those lack the long-range field of the longest longitudinal optical waves, which may lie higher, or in a gap. Without that field a gap among the optical bands can also close, and a mode in it then isn't listed.", "local_modes": [{"r²SCAN_wavenumber_cm⁻¹": 2104, "degeneracy": 1, "lies": "687% above the host's phonon bands", "motion": "It mainly stretches As#2–H#1.", "shares_of_its_kinetic_energy": {"H#1": 0.99}, "moves_for_a_longest_of_1": {"H#1": "0.78 0.00 0.63"}, "changes_of_bonds_with_those_moves": {"H#1–As#2": 1.01}, "direction_of_H#1's_move": "51° from the c axis", "isotopes_in_r²SCAN": [{"change": "D in place of H at H#1", "wavenumber_cm⁻¹": 1497, "shift_cm⁻¹": -607.3, "ratio_of_H's_to_D's": 1.406}], "anharmonic_in_r²SCAN": {"fundamental_cm⁻¹": 2040, "change_from_the_harmonic_%": -3.1, "first_overtone_cm⁻¹": 4038, "fundamental_with_D_cm⁻¹": 1462, "ratio_of_H's_to_D's": 1.395, "change_in_As#2–H#1_in_Å_and_energy_in_eV": ["-0.323 1.509", "-0.162 0.281", "0.000 0.000", "0.162 0.164", "0.323 0.538", "0.485 1.078"], "notes": ["Of the terms that are left out, the neighbours' giving way to its mean pull would by itself lower it by roughly 1%."]}, "by_method_with_64_sites_and_one_k_point_cm⁻¹": {"r²SCAN": 2110, "HSE06": 2163, "PBEsol": 1985, "RPBE": 2046}, "methods'_range_as_%_of_their_mean": 8.6}, {"r²SCAN_wavenumber_cm⁻¹": 492, "degeneracy": 1, "lies": "84% above the host's phonon bands", "motion": "H#1 moves across its bond to As#2: a bend, or wag.", "shares_of_its_kinetic_energy": {"H#1": 0.96, "As#2": 0.02}, "moves_for_a_longest_of_1": {"H#1": "-0.63 0.00 0.77"}, "direction_of_H#1's_move": "39° from the c axis", "isotopes_in_r²SCAN": [{"change": "D in place of H at H#1", "wavenumber_cm⁻¹": 357, "shift_cm⁻¹": -135.4, "ratio_of_H's_to_D's": 1.379}], "by_method_with_64_sites_and_one_k_point_cm⁻¹": {"r²SCAN": 507, "HSE06": 491, "PBEsol": 491, "RPBE": 493}, "methods'_range_as_%_of_their_mean": 3.3}, {"r²SCAN_wavenumber_cm⁻¹": 412, "degeneracy": 1, "lies": "54% above the host's phonon bands", "motion": "H#1 moves across its bond to As#2: a bend, or wag.", "shares_of_its_kinetic_energy": {"H#1": 0.94, "As#2": 0.03}, "moves_for_a_longest_of_1": {"H#1": "0.00 1.00 0.00"}, "direction_of_H#1's_move": "90° from the c axis", "isotopes_in_r²SCAN": [{"change": "D in place of H at H#1", "wavenumber_cm⁻¹": 304, "shift_cm⁻¹": -108.2, "ratio_of_H's_to_D's": 1.356}], "by_method_with_64_sites_and_one_k_point_cm⁻¹": {"r²SCAN": 419, "HSE06": 397, "PBEsol": 394, "RPBE": 389}, "methods'_range_as_%_of_their_mean": 7.4}], "light_atoms_in_r²SCAN": [{"atom": "H#1", "neighbours_Å": {"As#2": 1.525}, "principal_axes": [{"axis": "-0.78 0.00 -0.63", "force_constant_eV/Å²": 16.2, "own_wavenumber_cm⁻¹": 2092, "quartiles_cm⁻¹": [2100, 2100, 2100]}, {"axis": "-0.63 0.00 0.78", "force_constant_eV/Å²": 0.87, "own_wavenumber_cm⁻¹": 484, "quartiles_cm⁻¹": [490, 490, 490]}, {"axis": "0.00 -1.00 0.00", "force_constant_eV/Å²": 0.6, "own_wavenumber_cm⁻¹": 402, "quartiles_cm⁻¹": [410, 410, 410]}], "harmonic_zero_point_energy_saved_by_D_meV": 54}], "bonds_by_method_with_64_sites_and_one_k_point_Å": {"H#1–As#2": {"r²SCAN": 1.524, "HSE06": 1.52, "PBEsol": 1.551, "RPBE": 1.541}}, "host_crystal": {"primitive_cell_Å": ["4.1530 0.0000 0.0000", "0.0000 4.1530 0.0000", "0.0000 0.0000 5.9224"], "supercell_matrices": {"64 sites": [[2, -2, 0], [2, 2, 0], [0, 0, 2]]}}, "run_times": ["r²SCAN relaxation, force constants and local modes, in VASP, in the small cell, on a 2×2×2 k-mesh (65 atoms): 2,465 s on 32 vCPUs (AMD EPYC).", "r²SCAN relaxation and displacements, in VASP, in the small cell (65 atoms): 880 s on 16 vCPUs (AMD EPYC).", "HSE06 relaxation and displacements, in VASP, in the small cell (65 atoms): 2,918 s on 32 vCPUs (Intel Xeon).", "PBEsol relaxation and displacements, in VASP, in the small cell (65 atoms): 750 s on 16 vCPUs (Intel Xeon).", "RPBE relaxation and displacements, in VASP, in the small cell (65 atoms): 1,028 s on 16 vCPUs (Intel Xeon).", "r²SCAN single point at another spin, in VASP, in the small cell (65 atoms): 113 s on 32 vCPUs (AMD EPYC)."]}